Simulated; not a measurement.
{"property": "local vibrational modes of a defect", "host": "bixbyite Sc₂O₃", "formula": "Sc2O3", "defect": "F on a site of O paired with an interstitial H", "symbol": "F_O–H_i", "charge": "0", "space_group_of_the_host": "Ia-3", "series": ["Local modes of an interstitial H paired with another defect, in bixbyite Sc₂O₃", "Local modes of F_O–H_i in bixbyite Sc₂O₃, by charge", "Local modes of F_O–H_i(0) across hosts"], "method": "Every value is calculated by DFT, and not measured, in the plane-wave PAW program VASP 6.6.1, and is in the meta-GGA r²SCAN unless it's under another method's name. The cell has 160 sites, on the lattice of r²SCAN in our DFT code, with one mean-value k-point, a cutoff of 500 eV and the PAW files F_GW_new, H_GW, O_GW_new and Sc_sv_GW. Each run began with a rough one in PBEsol. The form and spin that it starts from were the lowest at this charge in HSE06, in a search of many sites, shapes and spins in our DFT code, on an earlier build, in which this charge is stable for some Fermi levels. That leaves out states whose carrier spreads into the host's bands. Such a search misses a lower form in about 4% of cases. r²SCAN relaxed that start, and moved each light atom (H#1 and F#2) by ±0.02 Å along three axes. The other force constants began as the perfect supercell's in r²SCAN, with guessed springs for new bonds. Those that a local mode needs were then calculated, by further moves along it, until at least 95% of it lay along calculated moves. That analysis is by our own code. To compare methods, r²SCAN, the screened hybrid HSE06 and the GGAs PBEsol and RPBE were each set to relax the defect in a cell of 80 sites with one k-point, and to move it there along the highest of those modes, up to three (only the highest of a degenerate set), allowing for a small change in their shape. All keep that one lattice. Each method's own would change its values. There is no dispersion term, spin–orbit coupling, temperature or zero-point expansion of the lattice.", "lab_check": "For modes of H, r²SCAN passed a check against 43 measured lines, mostly stretches, in Si, Ge, III–V and II–VI compounds and oxides. Taking the anharmonic fundamental where one is given, it was 3.3% off on average and 12% at worst, and its changes between defects in one host were 15% off, with the right sign in all 61 that were over 3%. Ten of those stretches have only a harmonic value, which was 5% too high on average. With the same anharmonic shifts, HSE06 was about 4% off (mostly too high), PBEsol 6% (mostly too low) and RPBE 3%. For modes of heavier atoms, r²SCAN passed a check against 45 measured lines in semiconductors, with none in an oxide. It found no mode for one. Its harmonic values of the rest were 2.0% off on average and 9% at worst, and its changes between defects in one host were 8% off, with the right sign in 269 of the 270 that were over 3%. HSE06 was about 2% off, and PBEsol and RPBE 3 to 4% too low. Over both H and heavier atoms, 45 isotope shifts were 4.6% off. Most of the measured lines were read in abstracts, reviews and tables, and no mode in a gap of the host's bands was among them.", "known_error": "Most defects' modes in such crystals differ by under 3% between this cell and a smaller one. But among those for which the smaller was given up, as here, they differed by up to 15%, and no cell larger than this one was tried. Harder PAW files at 950 eV changed 115 defects' modes by 0.5% on average and 7% at most. Moving every atom changed three defects' by at most 0.2%. A mode near a band's edge can count as local in one cell and not in another, and one can be missed if it's weakly localised, above all in a gap, or if it lies mostly on a displaced neighbour. Under 1,000 cm⁻¹ HSE06's values, which come from its forces, are now and then rough. ", "definitions": "A local mode here lies outside the perfect crystal's phonon bands (over 1% above their top, or in a gap and 2.5% clear of them), and has at least 30% of its kinetic energy on the light atoms and their neighbours. The defect's other atoms may have modes of their own, which are given apart, and only where they were calculated and lie over 2% above the bands. The point group is that of the atoms within about 3 Å of the defect, to 0.05 Å. Modes that it makes degenerate are given as one, at their mean, since the cell's shape and its k-points can split them, and can lower the point group too. Wavenumbers are harmonic unless they're called anharmonic, and are for each element's commonest isotope. Whether a mode shows in infrared absorption or Raman scattering isn't calculated. A light atom's force constants and own wavenumbers are with every other atom held, along its three principal axes, and aren't lines of a spectrum. Its quartiles are those of the wavenumbers among which its kinetic energy along that axis is shared once all atoms move. Inside the host's bands these are rough, since they rest mostly on the perfect crystal's force constants, and are no sharp lines. A small v is a vacancy.", "notes": ["A smaller cell, of 80 sites, was tried first and given up. A light atom's bond came out 1.4% off the search's."], "structure_in_r²SCAN": {"shape": "One H lies between the sites, with 4 Sc at 1.97 to 2.30 Å and 3 O at 2.31 to 2.33 Å. One F lies on a 4-fold site of O, with 4 Sc at 2.16 to 2.47 Å and 5 O at 2.68 to 2.76 Å. Those two atoms are 4.33 Å apart.", "point_group": "C1", "atoms_Å": {"H#1": "0.000 0.000 0.000", "F#2": "-2.707 2.655 2.095", "Sc#3": "-1.210 0.874 1.280", "Sc#4": "1.344 -1.302 0.961", "Sc#5": "0.960 1.360 -1.315", "Sc#6": "-4.313 3.590 0.990", "Sc#7": "-1.344 3.542 3.585", "Sc#8": "-3.905 1.367 3.543", "Sc#9": "-1.338 -1.311 -1.335", "O#10": "2.246 -0.087 -0.547", "O#11": "-0.559 2.264 -0.100", "O#12": "-0.091 -0.563 2.264", "O#13": "-0.126 -2.416 -0.004", "O#14": "-0.011 -0.095 -2.433", "O#15": "-2.442 0.020 -0.127", "O#16": "-5.332 2.135 2.210"}, "largest_force_left_eV/Å": 0.01}, "electrons_in_r²SCAN": {"net_spin_μB": 0, "least_gap_within_one_spin_at_the_k_point_eV": 3.96, "energies_of_other_net_spins_above_it_unrelaxed_with_80_sites_and_one_k_point_eV": {"2 μB": 4.19}}, "top_of_the_host's_phonon_bands_in_r²SCAN": "703 cm⁻¹, from the force constants of a perfect cell of 160 sites. Those lack the long-range field of the longest longitudinal optical waves, which may lie higher, or in a gap. Without that field a gap among the optical bands can also close, and a mode in it then isn't listed.", "local_modes": [{"r²SCAN_wavenumber_cm⁻¹": 1398, "degeneracy": 1, "lies": "99% above the host's phonon bands", "shares_of_its_kinetic_energy": {"H#1": 0.98}, "moves_for_a_longest_of_1": {"H#1": "0.74 -0.41 -0.53"}, "changes_of_bonds_with_those_moves": {"H#1–Sc#3": 0.99, "H#1–Sc#4": -0.48, "H#1–Sc#5": -0.4, "H#1–Sc#9": -0.11, "H#1–O#10": -0.88, "H#1–O#11": 0.56, "H#1–O#12": 0.45, "H#1–O#13": -0.38, "H#1–O#14": -0.55, "H#1–O#15": 0.73}, "direction_of_H#1's_move": "14° from a ⟨111⟩ direction", "isotopes_in_r²SCAN": [{"change": "D in place of H at H#1", "wavenumber_cm⁻¹": 1001, "shift_cm⁻¹": -397.3, "ratio_of_H's_to_D's": 1.397}], "by_method_with_80_sites_and_one_k_point_cm⁻¹": {"r²SCAN": 1422, "HSE06": 1454, "PBEsol": 1354, "RPBE": 1392}, "methods'_range_as_%_of_their_mean": 7.1}, {"r²SCAN_wavenumber_cm⁻¹": 1248, "degeneracy": 1, "lies": "77% above the host's phonon bands", "shares_of_its_kinetic_energy": {"H#1": 0.97}, "moves_for_a_longest_of_1": {"H#1": "-0.08 0.73 -0.68"}, "changes_of_bonds_with_those_moves": {"H#1–Sc#4": 0.82, "H#1–Sc#5": -0.85, "H#1–O#11": -0.78, "H#1–O#12": 0.85, "H#1–O#13": 0.74, "H#1–O#14": -0.66, "H#1–O#15": -0.13}, "direction_of_H#1's_move": "5° from a ⟨110⟩ direction", "isotopes_in_r²SCAN": [{"change": "D in place of H at H#1", "wavenumber_cm⁻¹": 899, "shift_cm⁻¹": -348.8, "ratio_of_H's_to_D's": 1.388}], "by_method_with_80_sites_and_one_k_point_cm⁻¹": {"r²SCAN": 1284, "HSE06": 1299, "PBEsol": 1215, "RPBE": 1252}, "methods'_range_as_%_of_their_mean": 6.7}, {"r²SCAN_wavenumber_cm⁻¹": 933, "degeneracy": 1, "lies": "33% above the host's phonon bands", "shares_of_its_kinetic_energy": {"H#1": 0.87, "O#10": 0.02, "O#15": 0.02}, "moves_for_a_longest_of_1": {"H#1": "0.67 0.55 0.51"}, "changes_of_bonds_with_those_moves": {"H#1–Sc#3": -0.17, "H#1–Sc#4": -0.32, "H#1–Sc#5": -0.34, "H#1–Sc#9": 0.99, "H#1–O#10": -0.54, "H#1–O#11": -0.38, "H#1–O#12": -0.36, "H#1–O#13": 0.61, "H#1–O#14": 0.56, "H#1–O#15": 0.72}, "direction_of_H#1's_move": "7° from a ⟨111⟩ direction", "isotopes_in_r²SCAN": [{"change": "D in place of H at H#1", "no_value": "It then mixes with other modes, or no longer counts as local."}], "by_method_with_80_sites_and_one_k_point_cm⁻¹": {"r²SCAN": 917, "HSE06": 928, "PBEsol": 908, "RPBE": 899}, "methods'_range_as_%_of_their_mean": 3.1}], "light_atoms_in_r²SCAN": [{"atom": "H#1", "neighbours_Å": {"Sc#3": 1.966, "Sc#4": 2.104, "Sc#5": 2.121, "Sc#9": 2.3, "O#10": 2.313, "O#11": 2.334, "O#12": 2.334, "O#13": 2.419, "O#14": 2.435, "O#15": 2.445}, "principal_axes": [{"axis": "0.74 -0.41 -0.53", "force_constant_eV/Å²": 7.12, "own_wavenumber_cm⁻¹": 1386, "quartiles_cm⁻¹": [1400, 1400, 1400]}, {"axis": "0.08 -0.73 0.68", "force_constant_eV/Å²": 5.62, "own_wavenumber_cm⁻¹": 1232, "quartiles_cm⁻¹": [1250, 1250, 1250]}, {"axis": "0.67 0.55 0.51", "force_constant_eV/Å²": 2.9, "own_wavenumber_cm⁻¹": 885, "quartiles_cm⁻¹": [930, 930, 930]}], "harmonic_zero_point_energy_saved_by_D_meV": 63}, {"atom": "F#2", "neighbours_Å": {"Sc#6": 2.162, "Sc#7": 2.205, "Sc#8": 2.279, "Sc#3": 2.465, "O#16": 2.679}, "principal_axes": [{"axis": "-0.79 0.19 -0.58", "force_constant_eV/Å²": 10.2, "own_wavenumber_cm⁻¹": 383, "quartiles_cm⁻¹": [320, 370, 420]}, {"axis": "-0.54 -0.67 0.51", "force_constant_eV/Å²": 6.2, "own_wavenumber_cm⁻¹": 298, "quartiles_cm⁻¹": [260, 260, 280]}, {"axis": "0.29 -0.72 -0.63", "force_constant_eV/Å²": 3.31, "own_wavenumber_cm⁻¹": 218, "quartiles_cm⁻¹": [170, 180, 220]}]}], "bonds_by_method_with_80_sites_and_one_k_point_Å": {"H#1–Sc#3": {"r²SCAN": 1.96, "HSE06": 1.953, "PBEsol": 1.972, "RPBE": 1.963}, "mean from F#2 to Sc#6 and Sc#7": {"r²SCAN": 2.188, "HSE06": 2.183, "PBEsol": 2.185, "RPBE": 2.196}}, "host_crystal": {"primitive_cell_Å": ["4.9169 4.9169 4.9169", "4.9169 -4.9169 -4.9169", "-4.9169 4.9169 -4.9169"], "supercell_matrices": {"160 sites": [[1, 2, 1], [-2, -1, -1], [-1, 0, 1]], "80 sites": [[1, 0, 1], [0, 1, 1], [-1, -1, 0]]}}, "run_times": ["r²SCAN relaxation, force constants and local modes, in VASP, in the small cell (81 atoms): 3,028 s on 16 vCPUs (Intel Xeon).", "r²SCAN relaxation, force constants and local modes, in VASP, in the main cell (161 atoms): 15,723 s on 32 vCPUs (Intel Xeon).", "r²SCAN relaxation and displacements, in VASP, in the small cell (81 atoms): 1,417 s on 16 vCPUs (Intel Xeon).", "HSE06 relaxation and displacements, in VASP, in the small cell (81 atoms): 4,450 s on 32 vCPUs (AMD EPYC).", "PBEsol relaxation and displacements, in VASP, in the small cell (81 atoms): 792 s on 16 vCPUs (Intel Xeon).", "RPBE relaxation and displacements, in VASP, in the small cell (81 atoms): 817 s on 16 vCPUs (Intel Xeon).", "r²SCAN single point at another spin, in VASP, in the small cell (81 atoms): 234 s on 16 vCPUs (Intel Xeon)."]}